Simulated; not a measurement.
{"material": "P6/mmm TaB₂(10-11) on Pnma AgTe(100)", "family": "metals on semiconductors and insulators", "design": {"substrate": "AgTe", "film": "TaB2", "fit": 1}, "method": "Our DFT code. r²SCAN+rVV10 with PAW at 480 eV and a dipole correction, on two stoichiometric slabs that meet at one interface, in vacuum. A metal's slab is about 12 Å thick, and another's about 18 to 22 Å, or less in the densest crystals. The learned potential PET-MAD, with D3, thins the strained film, relaxes each slab's far face, and searches the placings of a few stored endings. It moves a magnetic metal, and some other magnets, only as a whole, and those thin as a usual metal does. For up to three pairs of endings, DFT then relaxes up to 6 Å on each side of the interface, with the rest of the film rigid, and the same atoms of each slab alone. The values are those of the pair with the highest work of separation less the cost of its two cuts, which is the potential's less what the bare slabs gain in DFT. Band edges are the unstrained bulk crystals' in HSE06, plus spin–orbit shifts from r²SCAN in VASP where an element is as heavy as Cu (in a magnet, only with Se, Br, Te or I). They are lined up by the atoms' potentials in each slab's middle, and followed to the interface along any field there. Where a metal's carriers enter r²SCAN's own bands, they are read just behind the relaxed atoms. The crystals were relaxed once beforehand in VASP's r²SCAN+rVV10, and PET-MAD ranked their faces.", "check_against_measurements": {"summary": "The barriers were compared with published measurements on 249 pairs, whatever face was measured and with a pair's two barriers related by its measured gap, and were 0.45 eV off for electrons and 0.53 for holes (root mean square), with the largest misses on wide gaps. Their differences between two substrates under one metal beat predicting none, though for electrons only narrowly without the gaps of over 5 eV, but those between two metals on one substrate didn't: they were 0.44 eV off against 0.38, though 70% of those measured at 0.2 eV or more had the right sign. The works were compared with those of 62 pairs, mostly from liquid drops on ceramics or glass and then raised by 28% (the median by which the solid metals' calculated surface energies exceed their liquids' measured surface tensions), and were 0.76 J/m² too high on average, most of all on nitrides, SiC and diamond, and their differences were worse than predicting none (1.04 against 0.54 J/m²). The dipole is unchecked. Where two metals' barriers were calculated to differ by 0.65 eV or more, the measured difference was typically a third of that, so a ranking of metals is the calculation's, and may not hold in real contacts. The 25 electron barriers that were calculated at 0.6 eV or less, with 1.5 eV or more for holes, were 0.5 eV too low on average. About a fifth of the library was added after this comparison: most of its magnets, ordered alloys and semimetals, every crystal of over 24 atoms, and those with Pr, Nd or a noble gas. Eleven electron barriers with those metals, seven of them Cr's, were then 0.77 eV off, or 0.43 without Cr on BN, which was 2.2 eV too low. Three more were stopped unfinished.", "properties": {"electron barrier": {"bar": "missed, with an error in a change of substrate of 0.63 eV, against a bar of 0.40 and 1.31 for predicting no change", "least_change_taken_as_resolved": "0.65 eV"}, "hole barrier": {"bar": "missed, with an error in a change of substrate of 0.80 eV, against a bar of 0.40 and 1.71 for predicting no change", "least_change_taken_as_resolved": "0.8 eV"}}, "failed": {"a barrier's change between two metals on one substrate": "an error of 0.44 eV, against a bar of 0.40 and 0.38 for predicting no change", "work of separation": "an error in a change of 1.04 J/m², against a bar of 0.45 and 0.54 for predicting no change"}}, "known_limit": "Against measurements of liquid metals on crystals with a gap, this method's works of separation did worse than predicting no change. They are those of ideal, clean faces, and can be many times the measured ones, above all on diamond, SiC and nitrides.", "no_result": "The band edges of bulk AgTe couldn't be calculated, so no DFT was run on the interface. The electrons did not reach self-consistency.", "run_times": ["r²SCAN+rVV10 potentials and edges of a bulk crystal in our DFT code (32 atoms): 20 s on 16 vCPUs (AMD EPYC).", "HSE06 band edges of a bulk crystal in our DFT code (32 atoms): 47 s on 60 vCPUs (Intel Xeon).", "a step, with no result: 2,082 s on 16 vCPUs (Intel Xeon).", "structure search with the learned potential PET-MAD and D3 (204 atoms): 555 s on 16 vCPUs (AMD EPYC)."]}